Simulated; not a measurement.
{"material": "Fm-3m PbS(100) on P4/nmm LaSF(001)", "family": "junctions of semiconductors and insulators", "design": {"substrate": "LaSF", "film": "PbS", "fit": 1}, "method": "One abrupt interface between two stoichiometric slabs in vacuum, at 0 K, with the film strained to the substrate. Indices are on the axes of each space group's standard setting. Each crystal was relaxed beforehand in r²SCAN+rVV10 in VASP. The learned potential PET-MAD ranked its faces and endings, and with D3 chose the arrangement, and but for magnetic metals and some other magnets set the film's thinning and inner displacements and each slab's far face, which DFT holds as they are. r²SCAN+rVV10 in our DFT code (PAW, 480 eV, dipole correction) relaxed up to 6 Å on each side of the interface, and the same atoms of each slab alone, for up to three pairs of endings. The values are those of the pair with the highest work of separation less the cost of its two cuts, which is the potential's less what the bare slabs gain in DFT. Band edges are those of the unstrained bulk crystals in HSE06, plus any spin–orbit shift, lined up by the atoms' potentials in each slab's middle, and followed to the interface along any field there. The spin–orbit shifts of PbS are HSE06's own, on that build. They're how far the whole zone's edges move, against the mean potential, when the coupling is turned on. The spin–orbit shifts of LaSF are from r²SCAN in VASP.", "check_against_measurements": {"summary": "The valence offsets were compared with published measurements on 103 pairs, whatever face was measured, and the conduction offsets on 40, many of them derived from measured gaps. They were 0.91 and 0.93 eV off (root mean square). Half of the valence offsets were within 0.38 eV, but 19 missed by over 1 eV, and the worst by 3.9 eV. Sorted afterwards, those with a face that is said to be made neutral by a partly filled plane, or with a warning of a field, did no better than predicting no change, and those with a gap of over 6 eV were about 1.2 eV off. The work and the dipole are unchecked. About a fifth of the library was added after this comparison: most of its magnets, ordered alloys and semimetals, every crystal of over 24 atoms, and those with Pr, Nd or a noble gas.", "properties": {"valence offset": {"bar": "missed, with a mean error in a change of 0.92 eV, against a bar of 0.35 and 1.76 for predicting no change", "least_change_taken_as_resolved": "0.95 eV"}, "conduction offset": {"bar": "missed, with a mean error in a change of 0.70 eV, against a bar of 0.35 and 1.42 for predicting no change", "least_change_taken_as_resolved": "0.95 eV"}}}, "known_limit": "Our DFT code often warns that a k-mesh, which is shifted off Γ, lacks the crystal's symmetry. For 107 bulk crystals with that warning, the HSE06 gaps were within 0.1 eV of VASP's. Its effect on the slabs is untested.", "warnings": ["Nothing tests how far the two crystals would react in time, or whether this interface could be grown. Other faces, endings or oxygen contents can give very different values."], "caution": "Some of these results are doubtful; see the notes after them.", "substrate": {"formula": "LaSF", "space_group": "P4/nmm", "lattice_lengths_A": [4.039, 4.039, 6.932], "face": "(001)", "cells_in_the_ending": 1, "outer_planes_before_relaxing": "S, La at 0.8 Å, F₂ at 2.4 Å", "on_the_relaxed_bare_face": "each element's outermost atom lies at a depth of 0.0 Å for S, 0.9 Å for La and 2.5 Å for F", "hse06_gap_eV": 2.35, "r2scan_rvv10_gap_without_spin_orbit_coupling_eV": 1.82, "spin_orbit_coupling_included": true, "bare_ionisation_energy_eV": 7.01, "bare_electron_affinity_eV": 4.66}, "film": {"formula": "PbS", "space_group": "Fm-3m", "lattice_lengths_A": [5.944, 5.944, 5.944], "face": "(100)", "cells_in_the_ending": 1, "outer_planes_before_relaxing": "PbS, PbS at 3.0 Å", "on_the_relaxed_bare_face": "each element's outermost atom lies at a depth of 0.0 Å for Pb and 0.2 Å for S", "note": "The lattice lengths are the unstrained crystal's, and the bare levels the strained film's.", "hse06_gap_eV": 0.3, "r2scan_rvv10_gap_without_spin_orbit_coupling_eV": 0.59, "spin_orbit_coupling_included": true, "bare_ionisation_energy_eV": 4.2, "bare_electron_affinity_eV": 3.89}, "fit": "1 cell of PbS(100) on 1 of LaSF(001), with [01-1] along [100], in 16.3 Å² and 34 atoms; the film is strained by −3.9% and −3.9% in the plane and +1.2% along its normal", "values": {"valence_offset_eV": 1.74, "conduction_offset_eV": -0.31, "work_of_separation_J_per_m2": 0.96, "shortest_distance_across_A": 2.74, "interface_dipole_eV": -1.08, "alignment": "straddling (type I), with the lower conduction edge in PbS and the higher valence edge in PbS"}, "standard_errors": {}, "definitions": {"valence_offset_eV": "The film's valence edge less the substrate's.", "conduction_offset_eV": "The film's conduction edge less the substrate's.", "work_of_separation_J_per_m2": "The energy to part the interface into two relaxed slabs, with the film still strained.", "shortest_distance_across_A": "The shortest distance between an atom of the substrate and one of the film.", "interface_dipole_eV": "How far joining raises the film's levels against the substrate's, from where a common vacuum level puts them."}, "search": ["the learned potential PET-MAD, with D3's dispersion, relaxed 32 placings, and has a work of separation of 0.96 J/m² for this one", "LaSF ends, before relaxing and in one cell of its face, in S, La at 0.8 Å, F₂ at 2.4 Å", "PbS ends, before relaxing and in one cell of its face, in PbS, PbS at 3.0 Å"], "other_endings": [], "bonding": "shortest distance across 2.74 Å (Pb–S, the film's atom first); contacts within 1.17 times their covalent radii and 0.7 Å of both atoms' shortest: Pb–S 6.1 per nm² at 2.74 Å, S–La 6.1 per nm² at 3.07 Å", "structure": {"cell_A": [[4.039, 0.0, 0.0], [0.0, 4.039, 0.0], [0.0, 0.0, 56.0]], "symbols": "S La F F La S S La F F La S S La F F La S Pb S Pb S Pb S Pb S Pb S Pb S Pb S Pb S", "substrate_atoms": 18, "positions_from_the_learned_potential_A": [[2.02, 0.0, 6.73], [0.0, 2.01, 7.62], [0.01, 4.03, 9.24], [2.02, 2.02, 9.24], [2.02, 4.04, 10.84], [0.0, 2.02, 11.67], [2.02, 0.0, 13.77], [0.0, 2.02, 14.59], [0.0, 0.0, 16.19], [2.02, 2.02, 16.19], [2.02, 0.0, 17.78], [0.0, 2.02, 18.6], [2.02, 0.0, 20.7], [0.0, 2.02, 21.51], [0.0, 4.04, 23.14], [2.02, 2.02, 23.14], [2.02, 0.0, 24.74], [4.04, 2.02, 25.48], [1.99, 0.02, 49.27], [4.01, 2.04, 49.14], [4.01, 2.04, 46.34], [2.0, 0.02, 46.43], [1.99, 0.02, 43.23], [4.01, 2.04, 43.23], [4.01, 2.04, 40.22], [1.99, 0.02, 40.22], [1.99, 0.02, 37.22], [4.01, 2.04, 37.22], [4.01, 2.04, 34.21], [1.99, 0.02, 34.21], [1.99, 0.01, 31.18], [4.01, 2.04, 31.34], [4.03, 2.03, 28.2], [2.01, 0.01, 27.88]], "relaxed_positions_A": [[2.02, 0.0, 6.73], [0.0, 2.01, 7.62], [0.01, 4.03, 9.24], [2.02, 2.02, 9.24], [2.02, 4.04, 10.84], [0.0, 2.02, 11.67], [2.02, 0.0, 13.77], [0.0, 2.02, 14.59], [0.0, 0.0, 16.19], [2.02, 2.02, 16.19], [2.02, 0.0, 17.78], [0.0, 2.02, 18.6], [2.02, 0.0, 20.7], [0.0, 2.02, 21.53], [-0.0, 4.04, 23.12], [2.02, 2.02, 23.12], [2.02, 0.0, 24.73], [4.04, 2.02, 25.47], [2.0, 0.01, 49.27], [4.02, 2.04, 49.14], [4.02, 2.04, 46.34], [2.0, 0.02, 46.43], [2.0, 0.02, 43.23], [4.02, 2.04, 43.23], [4.02, 2.04, 40.22], [2.0, 0.02, 40.22], [2.0, 0.02, 37.21], [4.02, 2.04, 37.21], [4.02, 2.04, 34.21], [2.0, 0.02, 34.21], [1.99, 0.01, 31.23], [4.01, 2.04, 31.36], [4.03, 2.02, 28.21], [2.02, 0.0, 27.8]], "largest_force_eV_per_A": 0.012}, "notes_on_the_results": {"warnings": ["Spin–orbit coupling may close or invert PbS's gap, so its edges may be out by a few tenths of an eV.", "The comparison with measurements had no search of the whole zone, and took every spin–orbit shift from r²SCAN, so it doesn't test how the edges of PbS are found here."]}, "run_times": ["structure search with the learned potential PET-MAD and D3 (34 atoms): 66 s on 16 vCPUs (AMD EPYC).", "r²SCAN+rVV10 potentials and edges of a bulk crystal in our DFT code, 2 runs (2 to 6 atoms): 5 to 9 s each on 16 vCPUs (AMD EPYC, Intel Xeon).", "HSE06 band edges of a bulk crystal in our DFT code, 2 runs (2 to 6 atoms): 8 to 19 s each on 16 vCPUs (AMD EPYC, Intel Xeon).", "r²SCAN+rVV10 relaxation of a slab in our DFT code, 3 runs (16 to 34 atoms): 17 to 98 s each on 16 vCPUs (AMD EPYC).", "r²SCAN+rVV10 single point of a slab in our DFT code, 3 runs (16 to 34 atoms): 9 to 23 s each on 16 vCPUs (AMD EPYC).", "HSE06 band edges of LaSF, at listed points and over the zone, in our DFT code (6 atoms): 13 s on 16 vCPUs (Intel Xeon).", "HSE06 band edges of PbS, at listed points and over the zone, in our DFT code (2 atoms): 9 s on 16 vCPUs (AMD EPYC).", "HSE06 band edges of PbS over the zone, without and with spin–orbit coupling, each started from r²SCAN, in our DFT code (2 atoms): 54 s on 16 vCPUs (Intel Xeon)."]}